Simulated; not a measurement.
{"formula": "IrP2O7", "space_group": "P-1", "property": "magnetic ground state among collinear orders", "method": {"name": "r²SCAN", "program": "The DFT code, and the DFT code for spin–orbit coupling, in r²SCAN's locally collinear form", "known_error": "On insulators without a U in our tests, it told rightly whether a magnet has a net moment or is an antiferromagnet in 124 of 135, missed measured ordered moments by 0.4 μB on average, and gave an order to 9 of 22 that really have none. Its competing phases and elements may have used one too. Put on one zero, their energies agreed within 0.13 meV per atom in nine of ten, but about one magnetic run in fifty ended in another state."}, "notes": ["The moments are spins alone, and a site's is that within a sphere whose radius is about 0.4 of its atom's shortest bond. That holds only a third to three quarters of a 4d or 5d ion's spin.", "A label such as Ir1 counts that element's sites, in the structure's order.", "The values with spin–orbit coupling rest on a further run, with no atom moved and the spins started along c. All the others leave it out.", "The magnetic orders were compared without spin–orbit coupling, which is strong on Ir, and can change which is lowest."], "caution": "Some of these results are doubtful; see the notes after them.", "structure": {"cell": {"a": 4.772, "b": 6.853, "c": 8.067, "alpha": 91.36, "beta": 92.03, "gamma": 106.79}, "sites": [["Ir", "1a", 0, 0, 0], ["Ir", "1h", 0.5, 0.5, 0.5], ["P", "2i", 0.0327, 0.6398, 0.2632], ["P", "2i", 0.3871, 0.7545, 0.8085], ["O", "2i", 0.1389, 0.827, 0.1631], ["O", "2i", 0.1263, 0.327, 0.5817], ["O", "2i", 0.1866, 0.5327, 0.8535], ["O", "2i", 0.2086, 0.9063, 0.822], ["O", "2i", 0.2956, 0.561, 0.3021], ["O", "2i", 0.3621, 0.2166, 0.0613], ["O", "2i", 0.4686, 0.7489, 0.6286]], "relaxed_in": "r²SCAN", "starting_structure": "a guess, made by putting other elements into another crystal's structure, and relaxing or resizing it with learned potentials"}, "values": {"magnetic_order": "antiferromagnetic", "kind_of_order_is_decided_in_this_method": true, "net_moment_μB_per_formula_unit": 0.0, "site_moments_μB": {"Ir1": [0.42, -0.42], "Ir2": [0.46, -0.46], "O2": [0.04, -0.04], "O4": [0.04, -0.04], "O5": [0.05, -0.05], "O6": [0.05, -0.05]}, "with_spin_orbit": {"sizes_of_spin_moments_μB": {"Ir": 0.24}}, "without_it_on_the_same_k_points": {"sizes_of_spin_moments_μB": {"Ir": 0.44}}, "list_of_orders": [{"order": "the ground state's order (spins opposed in all of the Ir1–Ir1 pairs at 4.77 Å, none of the Ir1–Ir2 pairs at 5.25 Å, none at 5.51 Å and all of the Ir1–Ir1 pairs at 6.86 Å)", "energy_meV_per_magnetic_atom": -2.3}, {"order": "spins opposed in all of the Ir1–Ir1 pairs at 4.77 Å, all of the Ir1–Ir2 pairs at 5.25 Å, none at 5.51 Å and none of the Ir1–Ir1 pairs at 6.86 Å", "energy_meV_per_magnetic_atom": -1.0}, {"order": "spins opposed in all of the Ir1–Ir1 pairs at 4.77 Å, half of the Ir1–Ir2 pairs at 5.25 Å, half at 5.51 Å and none of the Ir1–Ir1 pairs at 6.86 Å", "energy_meV_per_magnetic_atom": -0.9}, {"order": "parallel spins", "energy_meV_per_magnetic_atom": 0}]}, "ground_state": {"method": "r²SCAN", "program": "The DFT code, and the DFT code for spin–orbit coupling, in r²SCAN's locally collinear form", "energy_above_hull_meV_per_atom": 0}, "notes_on_the_results": {"notes": ["By their coarse meshes of k-points, the list's energies can be several meV off.", "Spins are opposed in all of the Ir1–Ir1 pairs at 4.77 Å and in all of the Ir2–Ir2 pairs at 4.77 Å. The spins form alternating (1 −1 0) layers, 4.4 Å apart.", "This is the lowest state found from 13 collinear starts. The list's distances and energies, per Ir, are from rougher runs with fewer k-points, on the structure relaxed from parallel spins. With the two compared states relaxed and with the full k-points, this state lies 2.6 meV per Ir below parallel spins. The list leaves out further states, from −0.9 up.", "Without a U, the gap in r²SCAN of a compound with moments on an open d shell can be several times too narrow.", "The two runs' gaps are 0.52 eV with the coupling and 0.53 eV without it, and the gap that is given adds that change to the ground state's own. With the coupling, single spins ended up to 76° from their starting order and axis, so its changes include that.", "With spin–orbit coupling, Ir's spin density can point many ways within each atom, and r²SCAN has no unique form for that. The run with it takes the locally collinear form, which follows the spin's direction at each point. The gap and Ir's spin can depend strongly on that choice, and on the code. The projected form, which is the DFT code's default and takes only the spin along one axis, tends to give narrower gaps, and the multicollinear form wider ones. None is known to be the most accurate.", "The integral of the spin density's size, whatever its direction, is 0.99 μB per formula unit with the coupling and 0.98 without it."]}}